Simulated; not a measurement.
{"property": "how strain changes a point defect's energies", "host": "bixbyite Sc2O3", "formula": "Sc2O3", "defect": "N on a site of O paired with an interstitial H", "symbol": "N_O–H_i", "method": "Plane-wave PAW DFT, in a supercell of 160 sites with one k-point away from Γ, Gaussian smearing of 0.01 eV and no symmetry, at 0 K and without vibrations, dispersion or spin–orbit coupling. Each charge starts from its own lowest site, structure and spin, which a search of many sites, rebonded shapes and random moves had found in r²SCAN and HSE06, without strain and with an older build. HSE06 relaxed the atoms to 0.005 eV/Å without strain, and to 0.01 at each strain of the series. DD-r²SCAN and r²SCAN each moved the atoms again, without strain. Each method has its own lattice and elastic constants, and its cutoff's middle is 510 eV in HSE06, 570 eV in DD-r²SCAN and 570 eV in r²SCAN. DD-r²SCAN is a dielectric-dependent global hybrid on r²SCAN, whose 23.5% of exact exchange is the inverse of r²SCAN's optical permittivity. Each relaxed cell was searched for lower electronic states, with an open shell's net spin held. A strained one starts from the unstrained structure and magnetic order, so another form may come lower under strain. Dipoles come from the stress less the perfect supercell's, averaged over the defect's own symmetry. Charged formation energies have Kumagai and Oba's correction, with r²SCAN's static permittivity and its slope in the strain. Their dipoles take the band edge's own slope, in place of the program's estimated offset.", "known_error": "Against measurements, and as a share of their mean size, HSE06 missed the volumes of 12 dopants in Si, Ge, GaAs and diamond by 20% on average, the pressure shifts of 16 levels in Si, Ge, GaAs and InP by 19%, and the traceless dipoles of 6 defects in Si and diamond by 26%, with every clear sign right. Most of those levels' shifts are largely the band's own. No other host was checked, and so no oxide or nitride.", "definitions": "Strain and stress are positive in tension. The conventional cell's a lies along x and its b in the plane of x and y, and tensors are listed as xx, yy, zz, yz, xz and xy. The elastic dipole is minus the formation energy's slope in the strain, with the atoms' chemical potentials fixed. The relaxation volume is that energy's slope in the pressure, where 1 Å³ is 6.24 meV/GPa. It's the crystal's change of volume at a fixed number of sites. An atom's listed neighbours are only its nearest, and may leave out bonds that are over about a tenth longer. A charged defect's values depend on where its electrons go, and have the Fermi level tied to the valence band's top unless they name the conduction band. Where a strain splits either edge, dipoles and slopes take its mean, while the series takes the highest valence state and the lowest conduction one. Under biaxial strain the crystal is a film on the named plane with a free face, and under uniaxial stress a bar along the named direction with free sides, both by linear elasticity. Slopes are for the printed orientation under each equivalent plane or direction. The series takes at each sign the one that lowers the energy most, as if the defect could turn. Each charge is oriented and turned by itself, so the difference of two charges' printed slopes needn't be a level's. The values hold only for the printed form and its copies under the host's symmetry. Any form on an unlike site or along an unlike bond wasn't strained, though it can lie close in energy and have slopes of the other sign.", "notes": ["At the charge +3: In the search this pair lay above its separated parts at every Fermi level, so it isn't bound, and would last only while they can't move.", "At the charge -2: In the search this pair lay above its separated parts at every Fermi level, so it isn't bound, and would last only while they can't move.", "By the search it can also take the charge +5, at which it wasn't strained.", "All the methods share a supercell and k-point that needn't have the host's symmetry. Where an unpaired electron has nearly equal orbitals to choose from, that can pick one or turn the dipole."], "host_crystal": {"space_group": "Ia-3", "a_b_c_Å": {"HSE06": [9.825, 9.825, 9.825], "DD-r²SCAN": [9.799, 9.799, 9.799], "r²SCAN": [9.834, 9.834, 9.834]}, "volume_per_atom_Å3": {"HSE06": 11.85, "DD-r²SCAN": 11.76, "r²SCAN": 11.89}, "bulk_modulus_GPa": {"HSE06": 182, "DD-r²SCAN": 192, "r²SCAN": 182}, "elastic_constants_in_HSE06_GPa": {"C11": 292, "C12": 128, "C44": 95}, "band_gap_eV": {"HSE06": 5.71, "DD-r²SCAN": 6.73, "r²SCAN": 4.44}, "gap_under_pressure_meV_per_GPa": {"HSE06": 8.1, "DD-r²SCAN": 8.1, "r²SCAN": 8.3}, "dipole_to_add_per_unit_charge_for_the_conduction_band_in_HSE06_eV": [1.5, 1.5, 1.5, 0.0, 0.0, 0.0]}, "states": [{"charge": 3, "net_spin_μB": 1, "structure_in_HSE06": {"point_group_within_0.04_Å": "1", "in_words": "One N has 1 O at 1.36 Å and 1 Sc at 2.10 Å, and lies 0.80 Å from a site of O, which in the perfect crystal has 4 neighbours at a mean 2.12 Å. One H lies between the sites, with 1 O at 0.99 Å. The host's other largest moves are O by 0.73 Å, O by 0.32 Å and Sc by 0.30 Å. The largest moments, in μB, are 0.59 on N and 0.24 on O.", "nearest_atoms_Å": ["N 0.91 -0.45 1.36", "H -0.91 0.45 -1.36", "O -0.19 -0.18 -1.61", "O 1.82 -0.46 2.37", "Sc 1.32 -2.44 1.88"]}, "Bader_charges_and_volumes_in_HSE06": "N -0.61 e and 13.3 Å³; H +0.61 e and 1.4 Å³; the perfect host's O -1.43 e and 14.1 Å³; the perfect host's Sc +2.14 e and 8.4 Å³", "elastic_dipole_eV": {"HSE06": [6.8, 16.8, 10.5, -1.5, -2.3, 0.5], "DD-r²SCAN": [6.7, 16.9, 10.3, -1.8, -2.4, 0.5], "r²SCAN": [6.8, 16.6, 10.3, -1.6, -2.4, 0.6]}, "relaxation_volume_Å3": {"HSE06": 10.0, "DD-r²SCAN": 9.5, "r²SCAN": 9.9}, "relaxation_volume_with_the_Fermi_level_at_the_conduction_band_Å3": {"HSE06": 13.9, "DD-r²SCAN": 13.4, "r²SCAN": 13.8}, "slopes_of_the_formation_energy": {"meV_per_%_of_biaxial_strain": {"(0 0 1)": {"HSE06": -144, "DD-r²SCAN": -145, "r²SCAN": -142}, "(0 1 0)": {"HSE06": -26, "DD-r²SCAN": -19, "r²SCAN": -21}, "(1 0 0)": {"HSE06": -213, "DD-r²SCAN": -212, "r²SCAN": -208}}, "meV_per_%_of_strain_under_uniaxial_stress": {"[1 1 0], [0 1 1]": {"HSE06": -62, "DD-r²SCAN": -61, "r²SCAN": -60}, "[1 -1 0]": {"HSE06": -48, "DD-r²SCAN": -50, "r²SCAN": -47}, "[1 0 -1]": {"HSE06": -39, "DD-r²SCAN": -37, "r²SCAN": -37}, "[1 0 1]": {"HSE06": 19, "DD-r²SCAN": 22, "r²SCAN": 21}, "[0 1 -1]": {"HSE06": -100, "DD-r²SCAN": -103, "r²SCAN": -99}}}}, {"charge": 0, "net_spin_μB": 0, "structure_in_HSE06": {"point_group_within_0.1_Å": "1", "in_words": "One H lies between the sites, with 1 N at 1.02 Å. One N has 1 H at 1.02 Å and 4 Sc at 2.14 to 2.20 Å, and lies on a site of O, which in the perfect crystal has 4 neighbours at a mean 2.12 Å.", "nearest_atoms_Å": ["H -0.33 0.31 0.24", "N 0.33 -0.31 -0.24", "Sc -0.68 0.59 -1.90", "Sc -0.32 -1.92 1.06", "Sc 1.85 0.56 1.06", "Sc 1.76 -1.50 -1.42"]}, "Bader_charges_and_volumes_in_HSE06": "H +0.35 e and 2.4 Å³; N -1.68 e and 14.6 Å³", "elastic_dipole_eV": {"HSE06": [3.0, 3.3, 4.8, -1.4, 1.7, 0.1], "DD-r²SCAN": [3.2, 3.6, 5.0, -1.5, 1.8, 0.0], "r²SCAN": [3.0, 3.4, 4.8, -1.5, 1.7, 0.0]}, "relaxation_volume_Å3": {"HSE06": 3.3, "DD-r²SCAN": 3.3, "r²SCAN": 3.3}, "slopes_of_the_formation_energy": {"meV_per_%_of_biaxial_strain": {"(0 0 1)": {"HSE06": -21, "DD-r²SCAN": -23, "r²SCAN": -22}, "(0 1 0)": {"HSE06": -49, "DD-r²SCAN": -50, "r²SCAN": -48}, "(1 0 0)": {"HSE06": -56, "DD-r²SCAN": -57, "r²SCAN": -55}}, "meV_per_%_of_strain_under_uniaxial_stress": {"[1 1 0]": {"HSE06": -9, "DD-r²SCAN": -9, "r²SCAN": -9}, "[1 -1 0]": {"HSE06": -7, "DD-r²SCAN": -9, "r²SCAN": -8}, "[1 0 -1]": {"HSE06": 2, "DD-r²SCAN": 3, "r²SCAN": 3}, "[1 0 1], [0 1 -1]": {"HSE06": -39, "DD-r²SCAN": -41, "r²SCAN": -39}, "[0 1 1]": {"HSE06": -3, "DD-r²SCAN": -3, "r²SCAN": -3}}}}, {"charge": -2, "net_spin_μB": 0, "structure_in_HSE06": {"point_group_within_0.1_Å": "1", "in_words": "One H lies between the sites, with 4 Sc at 2.09 to 2.24 Å and 6 O at 2.33 to 2.44 Å. One N has 4 Sc at 2.04 to 2.11 Å, and lies on a site of O, which in the perfect crystal has 4 neighbours at a mean 2.12 Å.", "nearest_atoms_Å": ["H 0.01 1.28 -1.11", "N 0.00 -1.28 1.10", "Sc -1.02 -2.23 -0.38", "Sc 1.37 -2.19 2.35", "Sc -0.67 0.19 2.40", "Sc -1.32 0.31 -2.39", "Sc -0.95 2.57 0.24", "Sc 1.27 -0.09 -0.10", "Sc 1.32 2.57 -2.39", "O -2.25 1.82 -1.19", "O 0.55 1.42 1.16", "O 0.10 -0.99 -1.68", "O 0.12 1.27 -3.53", "O 0.01 3.71 -1.20", "O 2.45 1.39 -1.10"]}, "Bader_charges_and_volumes_in_HSE06": "H -0.62 e and 6.9 Å³; N -1.81 e and 16.1 Å³", "elastic_dipole_eV": {"HSE06": [8.7, 8.8, 8.5, 1.5, 1.5, -0.4], "DD-r²SCAN": [9.0, 9.0, 8.8, 1.6, 1.6, -0.5], "r²SCAN": [8.5, 8.5, 8.2, 1.5, 1.5, -0.5]}, "relaxation_volume_Å3": {"HSE06": 7.6, "DD-r²SCAN": 7.5, "r²SCAN": 7.4}, "relaxation_volume_with_the_Fermi_level_at_the_conduction_band_Å3": {"HSE06": 5.0, "DD-r²SCAN": 4.9, "r²SCAN": 4.7}, "slopes_of_the_formation_energy": {"meV_per_%_of_biaxial_strain": {"(0 0 1)": {"HSE06": -101, "DD-r²SCAN": -102, "r²SCAN": -96}, "(0 1 0), (1 0 0)": {"HSE06": -96, "DD-r²SCAN": -98, "r²SCAN": -91}}, "meV_per_%_of_strain_under_uniaxial_stress": {"[1 1 0]": {"HSE06": -33, "DD-r²SCAN": -34, "r²SCAN": -31}, "[1 -1 0]": {"HSE06": -44, "DD-r²SCAN": -45, "r²SCAN": -42}, "[1 0 -1], [0 1 -1]": {"HSE06": -18, "DD-r²SCAN": -17, "r²SCAN": -16}, "[1 0 1], [0 1 1]": {"HSE06": -55, "DD-r²SCAN": -58, "r²SCAN": -54}}}}], "levels": [{"transition": "(+3/0)", "above_the_valence_band_eV": {"HSE06": 1.37, "DD-r²SCAN": 1.8, "r²SCAN": 0.57}, "growth_of_its_distance_from_the_valence_band_meV_per_GPa": {"HSE06": -14, "DD-r²SCAN": -13, "r²SCAN": -14}, "growth_of_its_distance_from_the_conduction_band_meV_per_GPa": {"HSE06": 22, "DD-r²SCAN": 21, "r²SCAN": 22}}, {"transition": "(0/-2)", "above_the_valence_band_eV": {"HSE06": 4.67, "DD-r²SCAN": 5.23, "r²SCAN": 3.82}, "growth_of_its_distance_from_the_valence_band_meV_per_GPa": {"HSE06": 14, "DD-r²SCAN": 13, "r²SCAN": 13}, "growth_of_its_distance_from_the_conduction_band_meV_per_GPa": {"HSE06": -5, "DD-r²SCAN": -5, "r²SCAN": -4}}], "agreement_of_the_methods": "Each of the defect's volumes and slopes has 3 methods. Of the 29 that aren't close to zero, they agree on every sign, and their range is a median 6% of the largest size. They agree on the order of the charges' volumes.", "series_in_HSE06": {"hydrostatic_pressure": {"volume_change_%": [-1.5, 0.0, 1.5], "pressure_GPa": [2.83, 0.0, -2.64], "band_gap_eV": [5.734, 5.712, 5.69], "charge_+3": {"change_in_formation_energy_meV": [167, 0, -171], "the_same_at_the_conduction_band_meV": [232, 0, -238], "mean_distance_from_N_to_its_1_nearest_O_Å": [1.36, 1.361, 1.361], "mean_distance_from_H_to_its_1_nearest_O_Å": [0.993, 0.991, 0.989]}, "charge_0": {"change_in_formation_energy_meV": [56, 0, -55], "mean_distance_from_H_to_its_1_nearest_N_Å": [1.023, 1.024, 1.024], "mean_distance_from_N_to_its_1_nearest_H_Å": [1.023, 1.024, 1.024]}, "charge_-2": {"change_in_formation_energy_meV": [131, 0, -130], "mean_distance_from_H_to_its_4_nearest_Sc_Å": [2.126, 2.137, 2.147], "mean_distance_from_N_to_its_4_nearest_Sc_Å": [2.061, 2.069, 2.077]}, "(+3/0)_above_the_valence_band_eV": [1.333, 1.37, 1.409], "(0/-2)_above_the_valence_band_eV": [4.708, 4.633]}, "biaxial_strain_on_(0 0 1)_unless_another_is_named": {"strain_%": [-2.0, -1.0, 0.0, 1.0, 2.0], "stress_GPa": [-6.55, -3.17, 0.0, 2.97, 5.76], "volume_change_per_unit_strain": 1.13, "band_gap_eV": [5.673, 5.697, 5.712, 5.649, 5.582], "rise_of_the_valence_top_beyond_its_mean_slope_meV": [67, 31, 0, 46, 92], "charge_+3": {"plane": ["(0 1 0)", "(0 1 0)", null, "(1 0 0)", "(1 0 0)"], "change_in_formation_energy_meV": [219, 110, 0, -79, -164], "the_same_at_the_conduction_band_meV": [102, 64, 0, -269, -555], "mean_distance_from_N_to_its_1_nearest_O_Å": [1.36, 1.36, 1.361, 1.361, 1.361], "mean_distance_from_H_to_its_1_nearest_O_Å": [0.989, 0.99, 0.991, 0.99, 0.99]}, "charge_0": {"plane": ["(0 0 1)", "(0 0 1)", null, "(1 0 0)", "(1 0 0)"], "change_in_formation_energy_meV": [45, 22, 0, -54, -107], "mean_distance_from_H_to_its_1_nearest_N_Å": [1.024, 1.024, 1.024, 1.024, 1.025], "mean_distance_from_N_to_its_1_nearest_H_Å": [1.024, 1.024, 1.024, 1.024, 1.025]}, "charge_-2": {"plane": ["(0 1 0)", "(0 1 0)", null, "(0 0 1)", "(0 0 1)"], "change_in_formation_energy_meV": [73, 38, 0, -188, -368], "mean_distance_from_H_to_its_4_nearest_Sc_Å": [2.121, 2.129, 2.137, 2.144, 2.152], "mean_distance_from_N_to_its_4_nearest_Sc_Å": [2.055, 2.062, 2.069, 2.073, 2.076]}, "(+3/0)_above_the_valence_band_eV": [1.312, 1.34, 1.37, 1.378, 1.389]}, "uniaxial_stress_along_[1 1 0]_unless_another_is_named": {"strain_%": [-1.0, 0.0, 1.0], "stress_GPa": [-2.39, 0.0, 2.29], "volume_change_per_unit_strain": 0.43, "band_gap_eV": [5.704, 5.712, 5.688], "rise_of_the_valence_top_beyond_its_mean_slope_meV": [15, 0, 18], "charge_+3": {"direction": ["[1 0 1]", null, "[0 1 -1]"], "change_in_formation_energy_meV": [20, 0, -53], "the_same_at_the_conduction_band_meV": [-5, 0, -126], "mean_distance_from_N_to_its_1_nearest_O_Å": [1.361, 1.361, 1.361], "mean_distance_from_H_to_its_1_nearest_O_Å": [0.992, 0.991, 0.99]}, "charge_0": {"direction": ["[1 0 -1]", null, "[1 0 1]"], "change_in_formation_energy_meV": [-2, 0, -39], "mean_distance_from_H_to_its_1_nearest_N_Å": [1.023, 1.024, 1.023], "mean_distance_from_N_to_its_1_nearest_H_Å": [1.023, 1.024, 1.023]}, "charge_-2": {"direction": ["[1 0 -1]", null, "[1 0 1]"], "change_in_formation_energy_meV": [-13, 0, -91], "mean_distance_from_H_to_its_4_nearest_Sc_Å": [2.134, 2.137, 2.14], "mean_distance_from_N_to_its_4_nearest_Sc_Å": [2.068, 2.069, 2.073]}, "(+3/0)_above_the_valence_band_eV": [1.363, 1.37, 1.374]}}, "run_times": ["HSE06 relaxation and search for lower states of the perfect supercell, in the DFT code (160 atoms): 33 s on one H200.", "HSE06 relaxation and search for lower states, in the DFT code, 3 runs (161 atoms): 36 to 46 s each on one H100.", "HSE06 relaxations and searches for lower states under strain of the perfect supercell, in the DFT code, 7 runs (160 atoms): 60 to 115 s each on one H200.", "HSE06 relaxations and searches for lower states under strain, in the DFT code, 3 runs (161 atoms): 227 to 260 s each on one H100.", "DD-r²SCAN relaxation and search for lower states of the perfect supercell, in the DFT code (160 atoms): 51 s on one H200.", "DD-r²SCAN relaxation and search for lower states, in the DFT code, 3 runs (161 atoms): 49 to 62 s each on one H100.", "r²SCAN relaxation and search for lower states of the perfect supercell, in the DFT code (160 atoms): 311 s on 8 vCPUs (AMD EPYC).", "r²SCAN relaxation and search for lower states, in the DFT code, 3 runs (161 atoms): 769 to 1,024 s each on 8 vCPUs (Intel Xeon)."]}